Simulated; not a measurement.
{"series": "Adsorption of water and the alcohols, ROH, on β-Si₃N₄(0001) with 6.0 OH and 6.0 NH per nm²", "what_changes": "the group R", "about": "These values are gathered from the members' own records, and the series may have further members that aren't given here. A pair of members is compared in the methods that have both. The methods disagree on it if two put it in opposite orders, each by more than any stated margin, and it's otherwise too close to tell if one is within that margin. Signs are counted likewise. A percentage is null where the mean size is within the margin. Agreement between methods doesn't show that they're right.", "quantities": [{"quantity": "adsorption energy, in eV", "methods_and_checks": ["Plane-wave PAW DFT, with one adsorbate in a periodic slab's cell. A learned potential proposed the poses, r²SCAN+rVV10 relaxed the best, and the other functionals took its lowest structure, which they relaxed again on metals and left as it was elsewhere, so another form may be lower in them. Each value is for the lowest structure found in which the adsorbate stays whole, counted from the clean slab and the free adsorbate, and is negative for binding. A member that reacted in every start, or in effect in its lowest structure, is missing. Reactions weren't searched for and no barrier was calculated, so a member with no remark on a lower product may be only metastable too. Members can also differ in their cell, as each one's coverage shows, and unlike surfaces in their slab's thickness and in how fully they're ended."], "members": [{"member": "H2O", "note": "0.7 per nm²; hydrogen-bonded; counted from a metastable form of the clean slab; its class is unchecked against measurements", "r²SCAN+rVV10": -0.63, "rev-vdW-DF2": -0.57, "RPBE-D3": -0.48, "HSE06-D3": -0.58, "ωB97M-V": -0.58}, {"member": "MeOH", "note": "0.7 per nm²; hydrogen-bonded; counted from a metastable form of the clean slab; its class is unchecked against measurements", "r²SCAN+rVV10": -0.71, "rev-vdW-DF2": -0.67, "RPBE-D3": -0.58, "HSE06-D3": -0.67, "ωB97M-V": -0.67}, {"member": "EtOH", "note": "0.7 per nm²; hydrogen-bonded; counted from a metastable form of the clean slab; its class is unchecked against measurements", "r²SCAN+rVV10": -0.79, "rev-vdW-DF2": -0.73, "RPBE-D3": -0.66, "HSE06-D3": -0.75, "ωB97M-V": -0.76}, {"member": "iPrOH", "note": "0.7 per nm²; hydrogen-bonded; counted from a metastable form of the clean slab; its class is unchecked against measurements", "r²SCAN+rVV10": -0.85, "rev-vdW-DF2": -0.79, "RPBE-D3": -0.71, "HSE06-D3": -0.82, "ωB97M-V": -0.83}], "agreement": {"margin": 0.05, "all methods": {"on_each_member's_sign": {"agree": 4, "disagree": 0}, "on_each_pair's_order": {"agree": 5, "disagree": 0, "too_close_to_tell": 1}}, "rev-vdW-DF2 against r²SCAN+rVV10": {"on_each_member's_sign": {"agree": 4, "disagree": 0}, "on_each_pair's_order": {"agree": 6, "disagree": 0}, "mean_difference": 0.055, "mean_absolute_difference_as_percent_of_the_mean_size": 7.4, "mean_absolute_difference_in_changes_between_members_as_percent_of_their_mean_size": 8.1}, "RPBE-D3 against r²SCAN+rVV10": {"on_each_member's_sign": {"agree": 4, "disagree": 0}, "on_each_pair's_order": {"agree": 5, "disagree": 0, "too_close_to_tell": 1}, "mean_difference": 0.138, "mean_absolute_difference_as_percent_of_the_mean_size": 18.5, "mean_absolute_difference_in_changes_between_members_as_percent_of_their_mean_size": 9.5}, "HSE06-D3 against r²SCAN+rVV10": {"on_each_member's_sign": {"agree": 4, "disagree": 0}, "on_each_pair's_order": {"agree": 6, "disagree": 0}, "mean_difference": 0.04, "mean_absolute_difference_as_percent_of_the_mean_size": 5.4, "mean_absolute_difference_in_changes_between_members_as_percent_of_their_mean_size": 8.1}, "ωB97M-V against r²SCAN+rVV10": {"on_each_member's_sign": {"agree": 4, "disagree": 0}, "on_each_pair's_order": {"agree": 6, "disagree": 0}, "mean_difference": 0.035, "mean_absolute_difference_as_percent_of_the_mean_size": 4.7, "mean_absolute_difference_in_changes_between_members_as_percent_of_their_mean_size": 13.5}}}]}